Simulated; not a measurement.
{"formula": "Rb2LiPCl6", "space_group": "Fm-3m", "property": "band gap", "method": {"name": "HSE06, without phonons or spin–orbit coupling, but for the values that name the coupling", "program": "dft", "known_error": "In our tests on 150 semiconductors to which it gave 1 to 4 eV, HSE06 missed the measured gap by 0.3 eV on average, and was up to about 1 eV too narrow in ionic ones."}, "structure": {"cell": {"a": 9.898}, "sites": [["Rb", "8c", 0.25, 0.25, 0.25], ["Li", "4a", 0, 0, 0], ["P", "4b", 0.5, 0.5, 0.5], ["Cl", "24e", 0.2564, 0, 0]], "relaxed_in": "r²SCAN+rVV10", "starting_structure": "a guess, made by putting other elements into a known structure and scaling its cell"}, "values": {"band_gap_eV": 3.28, "gap_type": "indirect", "valence_top_at": "X", "conduction_bottom_at": "L", "least_direct_gap_eV": 3.76, "least_direct_gap_at": "L", "band_gap_with_spin_orbit_eV": 3.28}, "ground_state": {"method": "r²SCAN+rVV10", "program": "dft", "energy_above_hull_meV_per_atom": 48, "band_gap_eV": 2.69, "magnetic_order": "none"}, "notes_on_the_results": {"notes": ["Spin–orbit coupling doesn't change the gap in r²SCAN on this structure, and so is taken not to change HSE06's."]}, "run_times": {"this_property": ["HSE06 single point (10 atoms, 4×4×4 k-mesh): 11 s on 16 vCPUs (Intel Xeon).", "r²SCAN single point, 2 runs (10 atoms): 6 s (4×4×4 k-mesh) and 11 s (6×6×6 k-mesh) on 4 vCPUs (Intel Xeon).", "r²SCAN single point with band energies, 2 runs (10 atoms, 4×4×4 k-mesh): 9 s (bands at 6 k-points) and 12 s (bands at 20 k-points) on 4 vCPUs (Intel Xeon).", "r²SCAN+SOC single point with band energies (10 atoms, 4×4×4 k-mesh, with a search for the band edges over many further k-points): 6 s on 16 vCPUs (Intel Xeon).", "Together these used 7.1 vCPU-minutes.", "Of these, the runs added for a study of the band edges with spin–orbit coupling (methods run: r²SCAN, r²SCAN+SOC) used 4.1 vCPU-minutes.", "A calculation may also rest on runs that weren't added for it."]}}